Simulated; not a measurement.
{"formula": "Na3PTe4", "space_group": "I-43m", "property": "plasma frequency and Fermi velocity", "method": {"name": "r²SCAN+rVV10", "program": "The DFT code and BoltzTraP2 26.3.1", "known_error": "In our tests on 28 metals, its plasma frequencies missed the measured ones by 13% in the median and were mostly too high, most of all in the magnets Fe and FeSn, at 1.7 and 2.6 times the measured."}, "notes": ["BoltzTraP2 interpolated the bands from 1540 irreducible k-points. The sums over the Fermi surface are at 300 K, without spin–orbit coupling. The plasma frequency is Drude's, unscreened. All electrons are taken to have one mean free path λ, which isn't calculated. Correlations that make electrons heavier are left out."], "caution": "Some of these results are doubtful; see the notes after them.", "structure": {"cell": {"a": 7.811}, "sites": [["Na", "6b", 0, 0.5, 0.5], ["P", "2a", 0, 0, 0], ["Te", "8c", 0.1831, 0.1831, 0.1831]], "relaxed_in": "r²SCAN+rVV10", "starting_structure": "a guess, made by putting other elements into another crystal's structure, and relaxing or resizing it with learned potentials"}, "values": {"plasma_frequency_eV": 0.41, "rms_fermi_velocity_1e5_m_per_s": 2.0, "resistivity_times_mean_free_path_1e-16_ohm_m2": 688}, "ground_state": {"method": "r²SCAN+rVV10", "program": "dft", "energy_above_hull_meV_per_atom": 42, "magnetic_order": "none"}, "notes_on_the_results": {"notes": ["On their own k-mesh, these sums have 0.047 states per eV and atom at the Fermi level.", "In this method it has few carriers, whose number rests on a slight overlap of the bands, so these figures are only rough.", "The remaining notes are on the crystal's structure and ground state.", "The ground state's bands, in r²SCAN+rVV10, touch or overlap only slightly, and that functional can close a real gap."]}, "run_times": {"this_property": ["r²SCAN+rVV10 single point with band energies, 2 runs (8 atoms, 6×6×6 k-mesh): 19 s (bands at 20 k-points) and 23 s (bands at 47 k-points) on 4 vCPUs (Intel Xeon).", "r²SCAN+rVV10 single point with band energies, 9 runs (8 atoms, 6×6×6 k-mesh): from 10 s (bands at 104 k-points) to 69 s (bands at 1,540 k-points) on 16 vCPUs (Intel Xeon), summing to 3.6 min.", "BoltzTraP2, band interpolation and Boltzmann transport, 6 runs (8 atoms, 4 bands): from 3 s (20 irreducible k-points) to 26 s (1,540 irreducible k-points) on 4 vCPUs (AMD EPYC), summing to 45 s.", "Together these used 64 vCPU-minutes."]}}